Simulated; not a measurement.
{"formula": "Ca5Rh12Ga7", "space_group": "R-3m", "property": "plasma frequency and Fermi velocity", "method": {"name": "r²SCAN", "program": "The DFT code and BoltzTraP2 26.3.1", "known_error": "In our tests on 28 metals, its plasma frequencies missed the measured ones by 13% in the median and were mostly too high, most of all in the magnets Fe and FeSn, at 1.7 and 2.6 times the measured."}, "notes": ["BoltzTraP2 interpolated the bands from 1064 irreducible k-points. The sums over the Fermi surface are at 300 K, without spin–orbit coupling. The plasma frequency is Drude's, unscreened. All electrons are taken to have one mean free path λ, which isn't calculated. Correlations that make electrons heavier are left out."], "structure": {"cell": {"a": 5.57, "c": 46.109}, "sites": [["Ca", "3a", 0, 0, 0], ["Ca", "6c", 0, 0, 0.0768], ["Ca", "6c", 0, 0, 0.151], ["Rh", "18h", 0.1647, 0.8353, 0.2092], ["Rh", "18h", 0.1658, 0.8342, 0.3747], ["Ga", "3b", 0, 0, 0.5], ["Ga", "6c", 0, 0, 0.2505], ["Ga", "6c", 0, 0, 0.3332], ["Ga", "6c", 0, 0, 0.4169]], "relaxed_in": "r²SCAN", "starting_structure": "a guess, made by putting other elements into another crystal's structure, and relaxing or resizing it with learned potentials"}, "values": {"plasma_frequency_eV": 3.1, "rms_fermi_velocity_1e5_m_per_s": 3.27, "resistivity_times_mean_free_path_1e-16_ohm_m2": 19.0, "lowest_plasma_frequency_eV": 2.68, "highest_plasma_frequency_eV": 3.8, "resistivity_times_mean_free_path_along_best_axis_1e-16_ohm_m2": 13.6, "resistivity_times_mean_free_path_along_worst_axis_1e-16_ohm_m2": 23.7}, "ground_state": {"method": "r²SCAN", "program": "dft", "energy_above_hull_meV_per_atom": 0, "magnetic_order": "none"}, "notes_on_the_results": {"notes": ["The plasma frequency is 2.68 eV in the ab plane and 3.80 along c, with a root mean square of 3.10. On their own k-mesh, these sums have 0.59 states per eV and atom at the Fermi level.", "The resistivity times λ is 23.7 × 10⁻¹⁶ Ω m² in the ab plane and 13.6 along c, with a harmonic mean of 19.0."]}, "run_times": {"this_property": ["r²SCAN single point with band energies, 10 runs (24 atoms, 98 k-points): from 19 s (bands at 24 k-points) to 2.5 min (bands at 532 k-points) on 16 vCPUs (Intel Xeon), summing to 15 min.", "BoltzTraP2, band interpolation and Boltzmann transport, 5 runs (24 atoms): from 2 s (10 bands, 24 irreducible k-points) to 14 s (12 bands, 1,064 irreducible k-points) on 4 vCPUs (AMD EPYC), summing to 30 s.", "Together these used 3.9 vCPU-hours."]}}